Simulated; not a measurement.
{"property": "local vibrational modes of a defect", "host": "monoclinic ZrO₂", "formula": "ZrO2", "defect": "C on a site of O paired with Ta on a site of Zr", "symbol": "C_O–Ta_Zr", "charge": "-1", "space_group_of_the_host": "P2_1/c", "series": ["Local modes of C on a site of O paired with another defect, in monoclinic ZrO₂", "Local modes of C_O–Ta_Zr in monoclinic ZrO₂, by charge", "Local modes of C_O–Ta_Zr(-1) across hosts"], "method": "Every value is calculated by DFT, and not measured, in the plane-wave PAW program VASP 6.6.1, and is in the meta-GGA r²SCAN unless it's under another method's name. The cell has 72 sites, on the lattice of r²SCAN in our DFT code, with one mean-value k-point, a cutoff of 500 eV and the PAW files C_GW_new, O_GW_new, Ta_sv_GW and Zr_sv_GW. Its charge has a uniform background, and its forces no correction for that. Each run began with a rough one in PBEsol, from neutral atoms, whose mismatch in charge can set off a BRMIX warning there. The form and spin that it starts from were the lowest at this charge in HSE06, in a search of many sites, shapes and spins in our DFT code, on an earlier build, in which this charge is stable for some Fermi levels. That leaves out states whose carrier spreads into the host's bands. Such a search misses a lower form in about 4% of cases. r²SCAN relaxed that start, and moved the light atom (C#1) by ±0.02 Å along three axes. The other force constants began as the perfect supercell's in r²SCAN, with guessed springs for new bonds. Those that a local mode needs were then calculated, by further moves along it, until at least 95% of it lay along calculated moves. That analysis is by our own code. To compare methods, the screened hybrid HSE06 and the GGAs PBEsol and RPBE were each set to relax the defect in that cell, and to move it there along the highest of those modes, up to three (only the highest of a degenerate set), allowing for a small change in their shape. All keep that one lattice. Each method's own would change its values. There is no dispersion term, spin–orbit coupling, temperature or zero-point expansion of the lattice.", "lab_check": "For modes of heavier atoms, r²SCAN passed a check against 45 measured lines in semiconductors, with none in an oxide. It found no mode for one. Its harmonic values of the rest were 2.0% off on average and 9% at worst, and its changes between defects in one host were 8% off, with the right sign in 269 of the 270 that were over 3%. HSE06 was about 2% off, and PBEsol and RPBE 3 to 4% too low. Over both H and heavier atoms, 45 isotope shifts were 4.6% off. Most of the measured lines were read in abstracts, reviews and tables, and no mode in a gap of the host's bands was among them.", "known_error": "In 95 defects in oxides, nitrides and other crystals with wide gaps, a cell of about twice this size changed local modes by 0.5% on average and 2.6% at most, but for one that relaxed otherwise. A 2×2×2 k-mesh changed those of about 120 defects by 0.2% on average and 3% at most. Harder PAW files at 950 eV changed 115 defects' modes by 0.5% on average and 7% at most. Moving every atom changed three defects' by at most 0.2%. A mode near a band's edge can count as local in one cell and not in another, and one can be missed if it's weakly localised, above all in a gap, or if it lies mostly on a displaced neighbour. Under 1,000 cm⁻¹ HSE06's values, which come from its forces, are now and then rough. ", "definitions": "A local mode here lies outside the perfect crystal's phonon bands (over 1% above their top, or in a gap and 2.5% clear of them), and has at least 30% of its kinetic energy on the light atoms and their neighbours. The defect's other atoms may have modes of their own, which are given apart, and only where they were calculated and lie over 2% above the bands. The point group is that of the atoms within about 3 Å of the defect, to 0.05 Å. Modes that it makes degenerate are given as one, at their mean, since the cell's shape and its k-points can split them, and can lower the point group too. Wavenumbers are harmonic unless they're called anharmonic, and are for each element's commonest isotope. Whether a mode shows in infrared absorption or Raman scattering isn't calculated. A light atom's force constants and own wavenumbers are with every other atom held, along its three principal axes, and aren't lines of a spectrum. Its quartiles are those of the wavenumbers among which its kinetic energy along that axis is shared once all atoms move. Inside the host's bands these are rough, since they rest mostly on the perfect crystal's force constants, and are no sharp lines. A small v is a vacancy.", "structure_in_r²SCAN": {"shape": "One C lies on a 4-fold site of O, with 1 Ta at 1.98 Å, 3 Zr at 2.18 to 2.23 Å and 4 O at 2.62 to 2.75 Å. One Ta lies on a 7-fold site of Zr, with 1 C at 1.98 Å and 6 O at 2.01 to 2.27 Å. Those two atoms are 1.98 Å apart.", "point_group": "C1", "atoms_Å": {"C#1": "0.000 0.000 0.000", "Ta#2": "0.546 1.361 1.327", "Zr#3": "-1.592 -1.152 0.940", "Zr#4": "-1.170 0.960 -1.641", "Zr#5": "0.980 -1.587 -1.232", "O#6": "-0.574 2.549 -0.253", "O#7": "-2.454 -0.515 -0.955", "O#8": "-0.473 -0.098 2.649"}, "largest_force_left_eV/Å": 0.003}, "electrons_in_r²SCAN": {"net_spin_μB": 0, "least_gap_within_one_spin_at_the_k_point_eV": 2.97, "energies_of_other_net_spins_above_it_unrelaxed_eV": {"2 μB": 2.85}}, "top_of_the_host's_phonon_bands_in_r²SCAN": "806 cm⁻¹, from the force constants of a perfect cell of 144 sites. Those lack the long-range field of the longest longitudinal optical waves, which may lie higher, or in a gap. Without that field a gap among the optical bands can also close, and a mode in it then isn't listed.", "local_modes": [{"r²SCAN_wavenumber_cm⁻¹": 886, "degeneracy": 1, "lies": "10% above the host's phonon bands", "motion": "It mainly stretches Ta#2–C#1.", "shares_of_its_kinetic_energy": {"C#1": 0.81}, "moves_for_a_longest_of_1": {"C#1": "-0.21 -0.70 -0.69", "O#6": "-0.04 0.07 -0.06", "O#7": "0.11 0.04 0.01", "O#8": "-0.04 -0.06 0.07"}, "changes_of_bonds_with_those_moves": {"C#1–Ta#2": 1.03, "C#1–Zr#3": -0.23, "C#1–Zr#4": -0.32, "C#1–Zr#5": -0.79, "C#1–O#6": 0.65, "C#1–O#7": -0.68, "C#1–O#8": 0.69}, "isotopes_in_r²SCAN": [{"change": "¹³C in place of ¹²C at C#1", "wavenumber_cm⁻¹": 858, "shift_cm⁻¹": -28.0}], "by_method_cm⁻¹": {"r²SCAN": 886, "HSE06": 894, "PBEsol": 856, "RPBE": 873}, "methods'_range_as_%_of_their_mean": 4.3}], "light_atoms_in_r²SCAN": [{"atom": "C#1", "neighbours_Å": {"Ta#2": 1.978, "Zr#3": 2.178, "Zr#4": 2.232, "Zr#5": 2.235, "O#6": 2.625, "O#7": 2.683, "O#8": 2.692}, "principal_axes": [{"axis": "0.20 0.70 0.68", "force_constant_eV/Å²": 30.5, "own_wavenumber_cm⁻¹": 831, "quartiles_cm⁻¹": [890, 890, 890]}, {"axis": "0.38 0.59 -0.72", "force_constant_eV/Å²": 17.0, "own_wavenumber_cm⁻¹": 620, "quartiles_cm⁻¹": [570, 640, 700]}, {"axis": "0.90 -0.40 0.15", "force_constant_eV/Å²": 14.6, "own_wavenumber_cm⁻¹": 575, "quartiles_cm⁻¹": [490, 570, 650]}]}], "bonds_by_method_Å": {"C#1–Ta#2": {"r²SCAN": 1.978, "HSE06": 1.971, "PBEsol": 1.991, "RPBE": 1.987}}, "host_crystal": {"primitive_cell_Å": ["5.1534 0.0000 -0.0098", "0.0000 5.2249 0.0000", "-0.8617 0.0000 5.2606"], "supercell_matrices": {"72 sites": [[-1, 1, 1], [-1, -1, 1], [1, 0, 2]]}}, "run_times": ["r²SCAN relaxation, force constants and local modes, in VASP, in the small cell (72 atoms): 1,326 s on 16 vCPUs (Intel Xeon).", "HSE06 relaxation and displacements, in VASP, in the small cell (72 atoms): 2,341 s on 32 vCPUs (AMD EPYC).", "PBEsol relaxation and displacements, in VASP, in the small cell (72 atoms): 332 s on 16 vCPUs (AMD EPYC).", "RPBE relaxation and displacements, in VASP, in the small cell (72 atoms): 499 s on 16 vCPUs (AMD EPYC).", "r²SCAN single point at another spin, in VASP, in the small cell (72 atoms): 189 s on 16 vCPUs (AMD EPYC)."]}